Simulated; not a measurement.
{"series": "Reactions of Pt(CH3)2(CO)2 in the gas: insertion at Pt–CH3", "what_changes": "the other molecule", "about": "These values are gathered from the members' own records, and the series may have further members that aren't given here. A pair of members is compared in the methods that have both. The methods disagree on it if two put it in opposite orders, each by more than any stated margin, and it's otherwise too close to tell if one is within that margin. Signs are counted likewise. A percentage is null where the mean size is within the margin. Agreement between methods doesn't show that they're right.", "quantities": [{"quantity": "the reaction's enthalpy at 298 K, in kJ/mol", "methods_and_checks": ["Single points in def2-TZVPD in PySCF, on ωB97X-D3(BJ) structures (or in a few cases ωB97X-V's) that the learned potential OrbMol-v2 proposed, with harmonic thermal terms. Each is one reaction of free molecules in the gas, which was listed by rule, and the pair may react faster in another way. Against measurements on small molecules, ωB97M-V missed three of our five marks. Its reaction enthalpies are off by 7 kJ/mol on average (8%) in 27 cases with no transition metal, which passed, and by 20 (24%) in 14 with one, which missed. Its 16 rates of abstraction are off threefold on average, which passed. Its 12 other rates are off twentyfold, and their changes between like cases by 106%, which missed. The worst are its only two of transition metals: Ti(NMe2)4 with NH3 is ten million times too slow, for no known reason, and Fe(CO)4 with H2, which changes spin, 20,000 times too fast. Its 20 activation energies are off by 7 kJ/mol (42%), which missed. In that order CCSD(T), which lacks that Ti case, is off by 6%, 16%, elevenfold, eightfold and 21%. Four more cases have no calculated rate. Nearly all the rates are of silanes and germanes, and none is of Mo, W, Ru, Rh or Ir, nor of an exchange between centres, a silylation, an addition to an oxo or a transfer of O."], "members": [{"member": "Pt(CH3)2(CO)2 + SiCl2 → Pt(SiCl2CH3)(CH3)(CO)2", "note": "Its own record has doubts.", "ωB97M-V": -246.5, "PW6B95-D3(BJ)": -245.7, "PBE0-D3(BJ)": -257.6, "r²SCAN-D4": -253.0}, {"member": "Pt(CH3)2(CO)2 + SiF2 → Pt(SiF2CH3)(CH3)(CO)2", "note": "Its own record has doubts.", "ωB97M-V": -235.0, "PW6B95-D3(BJ)": -238.5, "PBE0-D3(BJ)": -249.2, "r²SCAN-D4": -252.4}, {"member": "Pt(CH3)2(CO)2 + SiH2 → Pt(SiH2CH3)(CH3)(CO)2", "note": "Its own record has doubts.", "ωB97M-V": -308.8, "PW6B95-D3(BJ)": -315.3, "PBE0-D3(BJ)": -324.9, "r²SCAN-D4": -325.9}, {"member": "Pt(CH3)2(CO)2 + SiHCl → Pt(SiHClCH3)(CH3)(CO)2", "note": "Its own record has doubts.", "ωB97M-V": -288.3, "PW6B95-D3(BJ)": -290.0, "PBE0-D3(BJ)": -300.9, "r²SCAN-D4": -299.2}], "agreement": {"margin": 4.0, "all methods": {"on_each_member's_sign": {"agree": 4, "disagree": 0}, "on_each_pair's_order": {"agree": 5, "disagree": 0, "too_close_to_tell": 1}}, "PW6B95-D3(BJ) against ωB97M-V": {"on_each_member's_sign": {"agree": 4, "disagree": 0}, "on_each_pair's_order": {"agree": 6, "disagree": 0}, "mean_difference": -2.72, "mean_absolute_difference_as_percent_of_the_mean_size": 1.2, "mean_absolute_difference_in_changes_between_members_as_percent_of_their_mean_size": 9.0}, "PBE0-D3(BJ) against ωB97M-V": {"on_each_member's_sign": {"agree": 4, "disagree": 0}, "on_each_pair's_order": {"agree": 6, "disagree": 0}, "mean_difference": -13.5, "mean_absolute_difference_as_percent_of_the_mean_size": 5.0, "mean_absolute_difference_in_changes_between_members_as_percent_of_their_mean_size": 6.3}, "r²SCAN-D4 against ωB97M-V": {"on_each_member's_sign": {"agree": 4, "disagree": 0}, "on_each_pair's_order": {"agree": 5, "disagree": 0, "too_close_to_tell": 1}, "mean_difference": -13.0, "mean_absolute_difference_as_percent_of_the_mean_size": 4.8, "mean_absolute_difference_in_changes_between_members_as_percent_of_their_mean_size": 14.8}}}, {"quantity": "the enthalpy of the fastest path's highest saddle over the free reactants at 298 K, in kJ/mol", "methods_and_checks": ["Single points in def2-TZVPD in PySCF, on ωB97X-D3(BJ) structures (or in a few cases ωB97X-V's) that the learned potential OrbMol-v2 proposed, with harmonic thermal terms. Each is one reaction of free molecules in the gas, which was listed by rule, and the pair may react faster in another way. Against measurements on small molecules, ωB97M-V missed three of our five marks. Its reaction enthalpies are off by 7 kJ/mol on average (8%) in 27 cases with no transition metal, which passed, and by 20 (24%) in 14 with one, which missed. Its 16 rates of abstraction are off threefold on average, which passed. Its 12 other rates are off twentyfold, and their changes between like cases by 106%, which missed. The worst are its only two of transition metals: Ti(NMe2)4 with NH3 is ten million times too slow, for no known reason, and Fe(CO)4 with H2, which changes spin, 20,000 times too fast. Its 20 activation energies are off by 7 kJ/mol (42%), which missed. In that order CCSD(T), which lacks that Ti case, is off by 6%, 16%, elevenfold, eightfold and 21%. Four more cases have no calculated rate. Nearly all the rates are of silanes and germanes, and none is of Mo, W, Ru, Rh or Ir, nor of an exchange between centres, a silylation, an addition to an oxo or a transfer of O."], "members": [{"member": "Pt(CH3)2(CO)2 + SiCl2 → Pt(SiCl2CH3)(CH3)(CO)2", "note": "Its own record has doubts.", "ωB97M-V": -6.3, "PW6B95-D3(BJ)": -17.6, "PBE0-D3(BJ)": -31.3, "r²SCAN-D4": -36.2}, {"member": "Pt(CH3)2(CO)2 + SiF2 → Pt(SiF2CH3)(CH3)(CO)2", "note": "Its own record has doubts.", "ωB97M-V": 12.4, "PW6B95-D3(BJ)": -0.2, "PBE0-D3(BJ)": -13.4, "r²SCAN-D4": -24.7}], "agreement": {"margin": 4.0, "all methods": {"on_each_member's_sign": {"agree": 1, "disagree": 1}, "on_each_pair's_order": {"agree": 1, "disagree": 0}}, "PW6B95-D3(BJ) against ωB97M-V": {"on_each_member's_sign": {"agree": 1, "disagree": 0, "too_close_to_tell": 1}, "on_each_pair's_order": {"agree": 1, "disagree": 0}, "mean_difference": -11.9, "mean_absolute_difference_as_percent_of_the_mean_size": 127.8, "mean_absolute_difference_in_changes_between_members_as_percent_of_their_mean_size": 7.0}, "PBE0-D3(BJ) against ωB97M-V": {"on_each_member's_sign": {"agree": 1, "disagree": 1}, "on_each_pair's_order": {"agree": 1, "disagree": 0}, "mean_difference": -25.4, "mean_absolute_difference_as_percent_of_the_mean_size": 271.7, "mean_absolute_difference_in_changes_between_members_as_percent_of_their_mean_size": 4.3}, "r²SCAN-D4 against ωB97M-V": {"on_each_member's_sign": {"agree": 1, "disagree": 1}, "on_each_pair's_order": {"agree": 1, "disagree": 0}, "mean_difference": -33.5, "mean_absolute_difference_as_percent_of_the_mean_size": 358.3, "mean_absolute_difference_in_changes_between_members_as_percent_of_their_mean_size": 38.5}}}]}